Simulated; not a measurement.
{"material": "P4₂/mnm MgF₂(101) on I4₁22 CdAs₂(110)", "family": "junctions of semiconductors and insulators", "design": {"substrate": "CdAs2", "film": "MgF2", "fit": 1}, "method": "One abrupt interface between two stoichiometric slabs in vacuum, at 0 K, with the film strained to the substrate. Indices are on the axes of each space group's standard setting. Each crystal was relaxed beforehand in r²SCAN+rVV10 in VASP. The learned potential PET-MAD ranked its faces and endings, and with D3 chose the arrangement, and but for magnetic metals and some other magnets set the film's thinning and inner displacements and each slab's far face, which DFT holds as they are. r²SCAN+rVV10 in our DFT code (PAW, 480 eV, dipole correction) relaxed up to 6 Å on each side of the interface, and the same atoms of each slab alone, for up to three pairs of endings. The values are those of the pair with the highest work of separation less the cost of its two cuts, which is the potential's less what the bare slabs gain in DFT. Band edges are those of the unstrained bulk crystals in HSE06, plus any spin–orbit shift from r²SCAN in VASP, lined up by the atoms' potentials in each slab's middle, and followed to the interface along any field there.", "check_against_measurements": {"summary": "The valence offsets were compared with published measurements on 103 pairs, whatever face was measured, and the conduction offsets on 40, many of them derived from measured gaps. They were 0.91 and 0.93 eV off (root mean square). Half of the valence offsets were within 0.38 eV, but 19 missed by over 1 eV, and the worst by 3.9 eV. Sorted afterwards, those with a face that is said to be made neutral by a partly filled plane, or with a warning of a field, did no better than predicting no change, and those with a gap of over 6 eV were about 1.2 eV off. The work and the dipole are unchecked. About a fifth of the library was added after this comparison: most of its magnets, ordered alloys and semimetals, every crystal of over 24 atoms, and those with Pr, Nd or a noble gas.", "properties": {"valence offset": {"bar": "missed, with a mean error in a change of 0.92 eV, against a bar of 0.35 and 1.76 for predicting no change", "least_change_taken_as_resolved": "0.95 eV"}, "conduction offset": {"bar": "missed, with a mean error in a change of 0.70 eV, against a bar of 0.35 and 1.42 for predicting no change", "least_change_taken_as_resolved": "0.95 eV"}}}, "known_limit": "Our DFT code often warns that a k-mesh, which is shifted off Γ, lacks the crystal's symmetry. For 107 bulk crystals with that warning, the HSE06 gaps were within 0.1 eV of VASP's. Its effect on the slabs is untested.", "warnings": ["Nothing tests how far the two crystals would react in time, or whether this interface could be grown. Other faces, endings or oxygen contents can give very different values."], "caution": "Some of these results are doubtful; see the notes after them.", "substrate": {"formula": "CdAs2", "space_group": "I4_122", "lattice_lengths_A": [7.997, 7.997, 4.701], "face": "(110)", "cells_in_the_ending": 2, "outer_planes_before_relaxing": "Cd, As₄ at 1.8 Å, Cd₂ at 2.8 Å", "on_the_relaxed_bare_face": "each element's outermost atom lies at a depth of 0.0 Å for Cd and 1.0 Å for As", "hse06_gap_eV": 0.91, "r2scan_rvv10_gap_without_spin_orbit_coupling_eV": 0.6, "spin_orbit_coupling_included": true, "bare_ionisation_energy_eV": 4.53, "bare_electron_affinity_eV": 3.62}, "film": {"formula": "MgF2", "space_group": "P4_2/mnm", "lattice_lengths_A": [4.586, 4.586, 3.027], "face": "(101)", "cells_in_the_ending": 1, "outer_planes_before_relaxing": "F₂, Mg₂ at 0.8 Å, F₂ at 1.5 Å, F₂ at 2.5 Å", "on_the_relaxed_bare_face": "each element's outermost atom lies at a depth of 0.0 Å for F and 0.7 Å for Mg", "note": "The lattice lengths are the unstrained crystal's, and the bare levels the strained film's.", "hse06_gap_eV": 9.63, "r2scan_rvv10_gap_without_spin_orbit_coupling_eV": 8.14, "spin_orbit_coupling_included": false, "bare_ionisation_energy_eV": 10.46, "bare_electron_affinity_eV": 0.83}, "fit": "2 cells of MgF₂(101) on 2 of CdAs₂(110), with [010] along [001], in 53.2 Å² and 144 atoms; the film is strained by +2.9% and +2.5% in the plane and −1.9% along its normal", "values": {"valence_offset_eV": -6.46, "conduction_offset_eV": 2.26, "work_of_separation_J_per_m2": 0.38, "shortest_distance_across_A": 2.39, "interface_dipole_eV": -0.53, "alignment": "straddling (type I), with the lower conduction edge in CdAs₂ and the higher valence edge in CdAs₂"}, "standard_errors": {}, "definitions": {"valence_offset_eV": "The film's valence edge less the substrate's.", "conduction_offset_eV": "The film's conduction edge less the substrate's.", "work_of_separation_J_per_m2": "The energy to part the interface into two relaxed slabs, with the film still strained.", "shortest_distance_across_A": "The shortest distance between an atom of the substrate and one of the film.", "interface_dipole_eV": "How far joining raises the film's levels against the substrate's, from where a common vacuum level puts them."}, "search": ["the learned potential PET-MAD, with D3's dispersion, relaxed 32 placings, and has a work of separation of 0.46 J/m² for this one", "CdAs₂(110) is made neutral by a partly filled outer plane, and ends, before relaxing and in 2 cells of its face, in Cd, As₄ at 1.8 Å, Cd₂ at 2.8 Å", "MgF₂ ends, before relaxing and in one cell of its face, in F₂, Mg₂ at 0.8 Å, F₂ at 1.5 Å, F₂ at 2.5 Å"], "other_endings": [], "bonding": "shortest distance across 2.39 Å (F–Cd, the film's atom first); contacts within 1.17 times their covalent radii and 0.7 Å of both atoms' shortest: none", "structure": {"cell_A": [[4.701, 0.0, 0.0], [0.0, 11.309, 0.0], [0.0, 0.0, 56.0]], "symbols": "Cd As As As As Cd Cd As As As As Cd Cd As As As As Cd Cd As As As As Cd Cd As As As As Cd Cd As As As As Cd Cd As As As As Cd Cd As As As As Cd F F Mg Mg F F F F Mg Mg F F F F Mg Mg F F F F Mg Mg F F F F Mg Mg F F F F Mg Mg F F F F Mg Mg F F F F Mg Mg F F F F Mg Mg F F F F Mg Mg F F F F Mg Mg F F F F Mg Mg F F F F Mg Mg F F F F Mg Mg F F F F Mg Mg F F F F Mg Mg F F", "substrate_atoms": 48, "positions_from_the_learned_potential_A": [[0.02, 11.26, 6.77], [1.86, 1.12, 8.23], [0.64, 4.64, 8.11], [4.06, 6.67, 8.1], [2.84, 10.19, 8.25], [3.63, 3.0, 9.28], [1.07, 8.3, 9.29], [1.73, 4.6, 10.28], [0.58, 1.07, 10.31], [4.13, 10.23, 10.32], [2.97, 6.7, 10.28], [2.35, 0.0, 12.05], [4.7, 5.65, 12.05], [4.11, 1.07, 13.81], [2.94, 4.58, 13.81], [1.76, 6.73, 13.81], [0.59, 10.24, 13.81], [1.18, 2.83, 14.88], [3.53, 8.48, 14.88], [4.11, 4.58, 15.95], [2.94, 1.07, 15.95], [1.76, 10.24, 15.95], [0.59, 6.73, 15.95], [4.7, 0.0, 17.71], [2.35, 5.65, 17.71], [1.76, 1.07, 19.46], [0.59, 4.58, 19.46], [4.11, 6.73, 19.46], [2.94, 10.24, 19.46], [3.53, 2.83, 20.54], [1.18, 8.48, 20.54], [1.76, 4.58, 21.61], [0.59, 1.07, 21.61], [4.11, 10.24, 21.61], [2.94, 6.73, 21.61], [2.34, 11.3, 23.4], [0.0, 5.66, 23.35], [4.07, 1.07, 25.18], [2.92, 4.6, 25.06], [1.79, 6.76, 25.05], [0.6, 10.27, 25.21], [1.28, 2.68, 26.17], [3.38, 8.7, 26.18], [4.2, 4.57, 27.14], [2.98, 1.05, 27.35], [1.68, 10.32, 27.4], [0.49, 6.79, 27.12], [2.39, 5.82, 28.54], [0.9, 6.26, 49.23], [0.53, 9.08, 49.23], [4.39, 10.62, 48.48], [1.75, 7.79, 48.48], [2.84, 9.46, 47.85], [3.3, 6.63, 47.85], [0.96, 7.94, 46.71], [0.48, 10.77, 46.71], [4.22, 6.74, 46.04], [1.92, 9.57, 46.04], [2.81, 11.21, 45.3], [3.33, 8.38, 45.3], [0.98, 9.65, 44.27], [0.46, 6.82, 44.27], [4.24, 8.46, 43.54], [1.89, 11.28, 43.54], [2.81, 7.26, 42.81], [3.32, 10.09, 42.81], [0.98, 0.05, 41.79], [0.46, 8.54, 41.79], [4.24, 10.17, 41.06], [1.89, 7.34, 41.06], [2.81, 8.98, 40.33], [3.32, 6.15, 40.33], [0.98, 7.42, 39.31], [0.46, 10.25, 39.31], [4.24, 6.23, 38.58], [1.89, 9.06, 38.58], [2.81, 10.69, 37.85], [3.32, 7.87, 37.85], [0.98, 9.14, 36.84], [0.46, 6.31, 36.83], [4.24, 7.95, 36.11], [1.89, 10.78, 36.11], [2.81, 6.76, 35.36], [3.32, 9.57, 35.32], [0.98, 10.85, 34.32], [0.46, 8.03, 34.3], [4.27, 9.68, 33.59], [1.88, 6.86, 33.63], [2.87, 8.43, 32.84], [3.32, 11.29, 32.87], [0.97, 6.97, 31.73], [0.51, 9.79, 31.75], [4.13, 0.16, 31.09], [2.03, 8.67, 31.1], [2.95, 10.14, 30.36], [3.21, 7.23, 30.28], [0.9, 0.6, 49.23], [0.53, 3.43, 49.23], [4.39, 4.96, 48.48], [1.75, 2.14, 48.48], [2.84, 3.8, 47.85], [3.3, 0.97, 47.85], [0.96, 2.29, 46.71], [0.48, 5.12, 46.71], [4.22, 1.09, 46.04], [1.92, 3.92, 46.04], [2.81, 5.55, 45.3], [3.33, 2.72, 45.3], [0.98, 3.99, 44.27], [0.46, 1.17, 44.27], [4.24, 2.8, 43.54], [1.89, 5.63, 43.54], [2.81, 1.61, 42.81], [3.32, 4.44, 42.81], [0.98, 5.71, 41.79], [0.46, 2.88, 41.79], [4.24, 4.52, 41.06], [1.89, 1.69, 41.06], [2.81, 3.32, 40.33], [3.32, 0.5, 40.33], [0.98, 1.77, 39.31], [0.46, 4.6, 39.31], [4.24, 0.58, 38.58], [1.89, 3.41, 38.58], [2.81, 5.04, 37.85], [3.32, 2.21, 37.85], [0.98, 3.48, 36.84], [0.46, 0.66, 36.83], [4.24, 2.29, 36.11], [1.89, 5.12, 36.11], [2.81, 1.09, 35.35], [3.33, 3.93, 35.37], [0.98, 5.21, 34.31], [0.45, 2.36, 34.32], [4.26, 4.0, 33.64], [1.88, 1.17, 33.61], [2.79, 2.84, 32.95], [3.31, 5.64, 32.95], [0.97, 1.29, 31.78], [0.43, 4.13, 31.76], [4.15, 5.82, 31.25], [1.99, 2.94, 31.2], [2.77, 4.58, 30.47], [3.29, 1.76, 30.48]], "relaxed_positions_A": [[0.02, 11.26, 6.77], [1.86, 1.12, 8.23], [0.64, 4.64, 8.11], [4.06, 6.67, 8.1], [2.84, 10.19, 8.25], [3.63, 3.0, 9.28], [1.07, 8.3, 9.29], [1.73, 4.6, 10.28], [0.58, 1.07, 10.31], [4.13, 10.23, 10.32], [2.97, 6.7, 10.28], [2.35, 0.0, 12.05], [4.7, 5.65, 12.05], [4.11, 1.07, 13.81], [2.94, 4.58, 13.81], [1.76, 6.73, 13.81], [0.59, 10.24, 13.81], [1.18, 2.83, 14.88], [3.53, 8.48, 14.88], [4.11, 4.58, 15.95], [2.94, 1.07, 15.95], [1.76, 10.24, 15.95], [0.59, 6.73, 15.95], [4.7, 0.0, 17.71], [2.35, 5.65, 17.71], [1.76, 1.07, 19.46], [0.59, 4.58, 19.46], [4.11, 6.73, 19.46], [2.94, 10.24, 19.46], [3.53, 2.83, 20.54], [1.18, 8.48, 20.54], [1.76, 4.58, 21.61], [0.59, 1.07, 21.61], [4.11, 10.24, 21.61], [2.94, 6.73, 21.61], [2.34, 11.31, 23.38], [0.0, 5.66, 23.36], [4.05, 1.08, 25.16], [2.91, 4.58, 25.09], [1.81, 6.78, 25.07], [0.61, 10.28, 25.19], [1.3, 2.62, 26.18], [3.36, 8.77, 26.17], [4.24, 4.54, 27.17], [3.02, 1.03, 27.39], [1.64, 10.33, 27.42], [0.44, 6.82, 27.14], [2.39, 5.83, 28.44], [0.91, 6.25, 49.13], [0.55, 9.07, 49.13], [4.4, 10.61, 48.38], [1.77, 7.78, 48.38], [2.85, 9.45, 47.75], [3.32, 6.62, 47.75], [0.98, 7.94, 46.61], [0.49, 10.77, 46.61], [4.23, 6.74, 45.94], [1.93, 9.56, 45.94], [2.82, 11.2, 45.2], [3.34, 8.37, 45.2], [0.99, 9.64, 44.17], [0.47, 6.81, 44.17], [4.26, 8.45, 43.44], [1.91, 11.28, 43.44], [2.82, 7.25, 42.71], [3.34, 10.08, 42.71], [0.99, 0.05, 41.69], [0.47, 8.53, 41.69], [4.26, 10.16, 40.96], [1.91, 7.34, 40.96], [2.82, 8.97, 40.23], [3.34, 6.14, 40.23], [0.99, 7.42, 39.21], [0.47, 10.24, 39.21], [4.26, 6.22, 38.48], [1.91, 9.05, 38.48], [2.82, 10.69, 37.75], [3.34, 7.86, 37.75], [0.99, 9.13, 36.74], [0.47, 6.3, 36.73], [4.26, 7.94, 36.01], [1.91, 10.77, 36.01], [2.8, 6.76, 35.28], [3.35, 9.58, 35.26], [1.0, 10.84, 34.24], [0.47, 8.02, 34.23], [4.28, 9.67, 33.48], [1.89, 6.85, 33.52], [2.85, 8.44, 32.78], [3.36, 11.3, 32.81], [0.97, 6.95, 31.69], [0.52, 9.76, 31.7], [4.17, 0.14, 30.99], [2.02, 8.64, 31.0], [2.95, 10.14, 30.35], [3.22, 7.24, 30.27], [0.91, 0.6, 49.13], [0.55, 3.42, 49.13], [4.4, 4.95, 48.38], [1.77, 2.13, 48.38], [2.85, 3.79, 47.75], [3.32, 0.97, 47.75], [0.98, 2.28, 46.61], [0.49, 5.11, 46.61], [4.23, 1.08, 45.94], [1.93, 3.91, 45.94], [2.82, 5.54, 45.2], [3.34, 2.72, 45.2], [0.99, 3.98, 44.17], [0.47, 1.16, 44.17], [4.26, 2.79, 43.44], [1.91, 5.62, 43.44], [2.82, 1.6, 42.71], [3.34, 4.43, 42.71], [0.99, 5.7, 41.69], [0.47, 2.87, 41.69], [4.26, 4.51, 40.96], [1.91, 1.68, 40.96], [2.82, 3.32, 40.23], [3.34, 0.49, 40.23], [0.99, 1.76, 39.21], [0.47, 4.59, 39.21], [4.26, 0.57, 38.48], [1.91, 3.4, 38.48], [2.82, 5.03, 37.75], [3.34, 2.2, 37.75], [0.99, 3.48, 36.74], [0.47, 0.65, 36.73], [4.26, 2.28, 36.01], [1.91, 5.11, 36.01], [2.81, 1.1, 35.28], [3.36, 3.94, 35.3], [1.0, 5.19, 34.23], [0.46, 2.35, 34.24], [4.27, 3.99, 33.53], [1.9, 1.16, 33.5], [2.77, 2.86, 32.89], [3.35, 5.66, 32.88], [1.0, 1.27, 31.71], [0.43, 4.1, 31.7], [4.16, 5.79, 31.13], [1.99, 2.93, 31.09], [2.76, 4.58, 30.44], [3.34, 1.76, 30.46]], "largest_force_eV_per_A": 0.057}, "notes_on_the_results": {"warnings": ["Alone, the slab of CdAs₂ has states deep in its gap, as a face that isn't fully reconstructed does. Its bare levels, the dipole and the work may therefore be far from a real surface's, and so may the line-up where the crystals hardly bond."]}, "run_times": ["structure search with the learned potential PET-MAD and D3 (144 atoms): 285 s on 16 vCPUs (AMD EPYC).", "r²SCAN+rVV10 potentials and edges of a bulk crystal in our DFT code, 2 runs (6 atoms): 3 to 7 s each on 16 vCPUs (AMD EPYC).", "HSE06 band edges of a bulk crystal in our DFT code, 2 runs (6 atoms): 5 to 24 s each on 16 vCPUs (AMD EPYC, Intel Xeon).", "r²SCAN+rVV10 relaxation of a slab in our DFT code, 3 runs (48 to 144 atoms): 72 to 859 s each on 16 vCPUs (Intel Xeon).", "r²SCAN+rVV10 single point of a slab in our DFT code, 3 runs (48 to 144 atoms): 47 to 197 s each on 16 vCPUs (Intel Xeon)."]}